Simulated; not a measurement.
{"material": "C2/c Nb₂O₅(100) on I-42d CuInSe₂(101)", "family": "junctions of semiconductors and insulators", "design": {"substrate": "CuInSe2", "film": "Nb2O5", "fit": 1}, "method": "One abrupt interface between two stoichiometric slabs in vacuum, at 0 K, with the film strained to the substrate. Indices are on the axes of each space group's standard setting. Each crystal was relaxed beforehand in r²SCAN+rVV10 in VASP. The learned potential PET-MAD ranked its faces and endings, and with D3 chose the arrangement, and but for magnetic metals and some other magnets set the film's thinning and inner displacements and each slab's far face, which DFT holds as they are. r²SCAN+rVV10 in our DFT code (PAW, 480 eV, dipole correction) relaxed up to 6 Å on each side of the interface, and the same atoms of each slab alone, for up to three pairs of endings. The values are those of the pair with the highest work of separation less the cost of its two cuts, which is the potential's less what the bare slabs gain in DFT. Band edges are those of the unstrained bulk crystals in HSE06, plus any spin–orbit shift from r²SCAN in VASP, lined up by the atoms' potentials in each slab's middle, and followed to the interface along any field there.", "check_against_measurements": {"summary": "The valence offsets were compared with published measurements on 103 pairs, whatever face was measured, and the conduction offsets on 40, many of them derived from measured gaps. They were 0.91 and 0.93 eV off (root mean square). Half of the valence offsets were within 0.38 eV, but 19 missed by over 1 eV, and the worst by 3.9 eV. Sorted afterwards, those with a face that is said to be made neutral by a partly filled plane, or with a warning of a field, did no better than predicting no change, and those with a gap of over 6 eV were about 1.2 eV off. The work and the dipole are unchecked. About a fifth of the library was added after this comparison: most of its magnets, ordered alloys and semimetals, every crystal of over 24 atoms, and those with Pr, Nd or a noble gas.", "properties": {"valence offset": {"bar": "missed, with a mean error in a change of 0.92 eV, against a bar of 0.35 and 1.76 for predicting no change", "least_change_taken_as_resolved": "0.95 eV"}, "conduction offset": {"bar": "missed, with a mean error in a change of 0.70 eV, against a bar of 0.35 and 1.42 for predicting no change", "least_change_taken_as_resolved": "0.95 eV"}}}, "known_limit": "Our DFT code often warns that a k-mesh, which is shifted off Γ, lacks the crystal's symmetry. For 107 bulk crystals with that warning, the HSE06 gaps were within 0.1 eV of VASP's. Its effect on the slabs is untested.", "warnings": ["Nothing tests how far the two crystals would react in time, or whether this interface could be grown. Other faces, endings or oxygen contents can give very different values."], "caution": "Some of these results are doubtful; see the notes after them.", "substrate": {"formula": "CuInSe2", "space_group": "I-42d", "lattice_lengths_A": [5.786, 5.786, 11.613], "face": "(101)", "cells_in_the_ending": 1, "outer_planes_before_relaxing": "Se, In at 0.8 Å, Se at 1.5 Å, In at 2.1 Å", "on_the_relaxed_bare_face": "each element's outermost atom lies at a depth of 0.0 Å for Se, 1.4 Å for In and 3.2 Å for Cu", "hse06_gap_eV": 0.74, "r2scan_rvv10_gap_without_spin_orbit_coupling_eV": 0.03, "spin_orbit_coupling_included": true, "bare_ionisation_energy_eV": 5.66, "bare_electron_affinity_eV": 4.92}, "film": {"formula": "Nb2O5", "space_group": "C2/c", "lattice_lengths_A": [12.77, 4.868, 5.545], "face": "(100)", "cells_in_the_ending": 1, "outer_planes_before_relaxing": "O₂, Nb₂ at 0.8 Å, O₂ at 1.2 Å, O₂ at 2.5 Å", "on_the_relaxed_bare_face": "each element's outermost atom lies at a depth of 0.0 Å for O and 0.9 Å for Nb", "note": "The lattice lengths are the unstrained crystal's, and the bare levels the strained film's.", "hse06_gap_eV": 4.11, "r2scan_rvv10_gap_without_spin_orbit_coupling_eV": 3.09, "spin_orbit_coupling_included": true, "bare_ionisation_energy_eV": 8.93, "bare_electron_affinity_eV": 4.83}, "fit": "3 cells of Nb₂O₅(100) on 2 of CuInSe₂(101), with [01-1] along [11-1], in 75.1 Å² and 206 atoms; the film is strained by −2.7% and −4.7% in the plane and +2.9% along its normal", "values": {"valence_offset_eV": -3.27, "conduction_offset_eV": 0.1, "work_of_separation_J_per_m2": 0.36, "shortest_distance_across_A": 2.21, "interface_dipole_eV": 0.01, "alignment": "between types I and II, as the two conduction edges are nearly level"}, "standard_errors": {"work_of_separation_J_per_m2": 0.03, "valence_offset_eV": 0.01, "conduction_offset_eV": 0.01, "interface_dipole_eV": 0.05, "shortest_distance_across_A": 0.13}, "definitions": {"valence_offset_eV": "The film's valence edge less the substrate's.", "conduction_offset_eV": "The film's conduction edge less the substrate's.", "work_of_separation_J_per_m2": "The energy to part the interface into two relaxed slabs, with the film still strained.", "shortest_distance_across_A": "The shortest distance between an atom of the substrate and one of the film.", "interface_dipole_eV": "How far joining raises the film's levels against the substrate's, from where a common vacuum level puts them.", "standard_errors": "Rough allowances for tied endings, a field in a slab, charge in r²SCAN's bands or a semimetal's gap on the k-mesh. They aren't statistical, and leave out the method's own error."}, "search": ["the learned potential PET-MAD, with D3's dispersion, relaxed 32 placings of 2 pairs of endings, and has a work of separation of 0.44 J/m² for this one", "CuInSe₂ ends, before relaxing and in one cell of its face, in Se, In at 0.8 Å, Se at 1.5 Å, In at 2.1 Å", "Nb₂O₅ ends, before relaxing and in one cell of its face, in O₂, Nb₂ at 0.8 Å, O₂ at 1.2 Å, O₂ at 2.5 Å"], "other_endings": ["in the same DFT with CuInSe₂ ending in Cu, Se at 0.6 Å, Cu at 1.3 Å, Se at 1.8 Å, which ranks 0.06 J/m² behind: valence offset −3.24 eV, conduction offset +0.13 eV, dipole +0.11 eV and work of separation 0.29 J/m², with a bare ionisation energy of 5.59 eV for CuInSe₂ and O–Cu nearest across (its joined cell's furthest atom, of Cu, moved 0.93 Å; less sure, for a field in a slab and a rearranged bare slab)", "another pair of endings ties with the first, in this ranking or in the potential's alone, so its values could have come first"], "bonding": "shortest distance across 2.21 Å (O–In, the film's atom first); contacts within 1.17 times their covalent radii and 0.7 Å of both atoms' shortest: O–In 2.7 per nm² at 2.21–2.25 Å, Nb–Se 2.7 per nm² at 2.68–2.83 Å", "structure": {"cell_A": [[-2.893, 6.487, 0.0], [-8.679, -6.487, 0.0], [0.0, 0.0, 57.6]], "symbols": "Cu Se Cu Se In Se In Se Cu Se Cu Se In Se In Se Cu Se Cu Se In Se In Se Cu Se Cu Se In Se In Se Cu Se Cu Se In Se In Se Cu Se Cu Se In Se In Se Cu Se Cu Se In Se In Se Cu Se Cu Se In Se In Se Cu Se Cu Se In Se In Se Cu Se Cu Se In Se In Se O O Nb Nb O O O O O O Nb Nb O O O O Nb Nb O O O O O O Nb Nb O O O O Nb Nb O O O O O O Nb Nb O O O O Nb Nb O O O O O O Nb Nb O O O O Nb Nb O O O O O O Nb Nb O O O O Nb Nb O O O O O O Nb Nb O O O O Nb Nb O O O O O O Nb Nb O O O O Nb Nb O O O O O O Nb Nb O O O O Nb Nb O O O O O O Nb Nb O O", "substrate_atoms": 80, "positions_from_the_learned_potential_A": [[-8.68, -5.81, 7.34], [-4.18, 2.06, 6.56], [-8.38, -3.11, 7.93], [-7.37, -0.76, 8.11], [-3.01, 1.39, 8.76], [-10.03, -3.2, 9.57], [-2.91, 5.31, 10.16], [-4.33, 0.8, 10.96], [-8.68, -3.83, 11.45], [-7.41, -1.89, 12.1], [-2.89, 0.06, 12.75], [-1.45, 1.92, 13.24], [-2.89, 3.94, 14.04], [-9.95, -0.6, 14.69], [-8.68, -5.14, 15.34], [-7.23, -3.12, 16.14], [-8.68, -1.25, 16.63], [-1.62, 0.69, 17.28], [-2.89, 2.64, 17.93], [-10.13, -1.99, 18.42], [-8.68, -6.45, 19.22], [-4.16, 1.98, 19.87], [-8.68, -2.56, 20.52], [-7.23, -0.54, 21.32], [-2.89, 1.33, 21.81], [-1.62, 3.27, 22.46], [-2.89, 5.22, 23.11], [-4.34, 0.59, 23.6], [-8.68, -3.87, 24.4], [-7.06, -1.93, 25.05], [-2.89, 0.02, 25.7], [-1.43, 2.07, 26.47], [-2.96, 3.88, 27.07], [-10.33, -0.61, 27.57], [-8.53, -5.01, 28.21], [-4.41, 2.79, 28.67], [-8.88, -1.22, 29.71], [-1.01, 0.64, 30.09], [-3.0, 2.03, 30.86], [-2.25, 4.46, 31.05], [-5.79, 0.68, 7.34], [-7.07, -4.43, 6.56], [-5.49, 3.38, 7.93], [-1.59, -0.76, 8.11], [-8.8, 1.39, 8.76], [-7.14, 3.28, 9.57], [-5.81, -1.18, 10.16], [-10.12, 0.8, 10.96], [-5.79, 2.65, 11.45], [-4.51, 4.6, 12.1], [-8.68, 0.06, 12.75], [-7.23, 1.92, 13.24], [-5.79, -2.54, 14.04], [-4.16, -0.6, 14.69], [-5.79, 1.35, 15.34], [-4.34, 3.37, 16.14], [-2.89, -1.25, 16.63], [-7.41, 0.69, 17.28], [-5.79, -3.85, 17.93], [-4.34, -1.99, 18.42], [-5.79, 0.04, 19.22], [-7.06, -4.51, 19.87], [-5.79, 3.93, 20.52], [-1.45, -0.54, 21.32], [-8.68, 1.33, 21.81], [-4.51, -3.22, 22.46], [-5.79, -1.27, 23.11], [-10.13, 0.59, 23.6], [-5.79, 2.62, 24.4], [-4.16, 4.56, 25.05], [-8.68, 0.02, 25.7], [-7.28, 2.04, 26.49], [-5.82, -2.56, 27.06], [-4.43, -0.68, 27.62], [-6.07, 1.06, 28.38], [-7.22, -3.12, 28.93], [-2.4, -1.37, 29.31], [-7.27, 0.73, 30.42], [-5.42, -3.36, 30.9], [-4.11, -1.17, 31.14], [-1.23, -0.12, 51.03], [-3.44, 1.42, 51.04], [-3.09, 5.03, 50.14], [-1.76, 1.53, 50.15], [-2.02, 3.4, 50.14], [-4.65, 3.99, 50.15], [-2.14, 1.07, 48.36], [-3.0, 5.63, 48.36], [-3.28, 3.3, 47.0], [-2.52, -1.49, 47.0], [-2.27, 1.85, 46.62], [-3.66, 5.22, 46.61], [-5.78, 2.61, 45.74], [-10.42, -1.33, 45.74], [-1.84, 2.61, 44.65], [-3.94, 4.38, 44.65], [-5.35, 3.38, 43.77], [-2.03, 4.33, 43.77], [-4.34, 1.91, 43.4], [-8.95, -1.94, 43.39], [-2.65, 3.88, 42.02], [-5.44, 4.14, 42.02], [-0.85, -0.37, 40.65], [-3.0, 1.31, 40.65], [-2.75, 4.64, 40.28], [-1.24, 1.53, 40.27], [-10.11, -3.23, 39.39], [-4.15, 3.64, 39.4], [-11.0, -1.07, 38.28], [-1.55, 0.7, 38.3], [-9.69, -2.43, 37.36], [-4.42, 2.83, 37.46], [-4.86, 4.7, 37.02], [-2.67, 3.02, 37.02], [-5.01, 2.29, 35.66], [-9.83, -1.76, 35.57], [-1.17, 2.54, 33.73], [-3.46, 4.05, 33.85], [-5.01, 2.86, 33.91], [-10.27, -2.09, 33.72], [-3.92, 1.67, 32.77], [-1.73, 0.08, 33.12], [-6.05, 2.05, 51.03], [-5.36, -2.9, 51.04], [-5.01, 0.71, 50.14], [-6.58, 3.69, 50.15], [-3.94, -0.92, 50.14], [-6.58, -0.34, 50.15], [-6.96, 3.23, 48.36], [-4.92, 1.31, 48.36], [-5.21, -1.03, 47.0], [-7.34, 0.67, 47.0], [-4.2, -2.48, 46.62], [-5.59, 0.89, 46.61], [-7.71, -1.72, 45.74], [-3.67, 0.83, 45.74], [-3.77, -1.72, 44.65], [-5.87, 0.06, 44.65], [-7.28, -0.94, 43.77], [-3.96, 0.01, 43.77], [-6.27, -2.42, 43.4], [-2.2, 0.22, 43.39], [-4.58, -0.44, 42.02], [-7.37, -0.19, 42.02], [-5.68, 1.79, 40.65], [-4.93, -3.01, 40.65], [-4.67, 0.31, 40.28], [-6.07, 3.69, 40.27], [-3.36, -1.07, 39.39], [-6.08, -0.68, 39.4], [-4.25, 1.09, 38.28], [-6.35, 2.86, 38.31], [-2.93, -0.28, 37.39], [-6.36, -1.54, 37.46], [-6.73, 0.39, 37.02], [-4.61, -1.28, 37.08], [-6.99, -1.95, 35.67], [-3.15, 0.4, 35.58], [-3.13, -1.98, 34.2], [-5.41, -0.34, 33.73], [-7.0, -1.33, 33.92], [-3.45, -0.22, 33.81], [-6.0, -2.91, 32.95], [-6.63, 2.27, 33.14], [-7.98, -2.28, 51.03], [-10.19, -0.74, 51.04], [-6.94, -3.62, 50.14], [-8.51, -0.64, 50.15], [-8.77, 1.24, 50.14], [-8.51, -4.66, 50.15], [-8.89, -1.1, 48.36], [-6.85, -3.02, 48.36], [-10.03, 1.14, 47.0], [-9.27, -3.66, 47.0], [-9.02, -0.32, 46.62], [-7.51, -3.43, 46.61], [-0.96, 0.45, 45.74], [-5.6, -3.49, 45.74], [-8.59, 0.45, 44.65], [-7.8, -4.27, 44.65], [-9.21, -5.27, 43.77], [-5.88, -4.32, 43.77], [-11.09, -0.25, 43.4], [-7.02, 2.38, 43.39], [-6.51, -4.77, 42.02], [-9.3, -4.51, 42.02], [-7.6, -2.54, 40.65], [-9.75, -0.85, 40.65], [-6.6, -4.01, 40.28], [-7.99, -0.63, 40.27], [-8.18, 1.09, 39.39], [-8.01, -5.01, 39.4], [-6.2, -3.25, 38.31], [-8.29, -1.43, 38.27], [-7.73, 1.8, 37.52], [-8.28, -5.81, 37.5], [-8.68, -3.9, 37.05], [-9.43, 0.86, 37.01], [-0.42, 0.22, 35.81], [-7.79, 2.75, 35.82], [-7.98, 0.3, 34.24], [-7.32, -4.5, 34.47], [-8.91, -5.57, 34.09], [-8.35, 2.13, 34.19], [-10.6, -0.2, 33.22], [-8.46, -1.86, 32.89]], "relaxed_positions_A": [[-8.68, -5.81, 7.34], [-4.18, 2.06, 6.56], [-8.38, -3.11, 7.93], [-7.37, -0.76, 8.11], [-3.01, 1.39, 8.76], [-10.03, -3.2, 9.57], [-2.91, 5.31, 10.16], [-4.33, 0.8, 10.96], [-8.68, -3.83, 11.45], [-7.41, -1.89, 12.1], [-2.89, 0.06, 12.75], [-1.45, 1.92, 13.24], [-2.89, 3.94, 14.04], [-9.95, -0.6, 14.69], [-8.68, -5.14, 15.34], [-7.23, -3.12, 16.14], [-8.68, -1.25, 16.63], [-1.62, 0.69, 17.28], [-2.89, 2.64, 17.93], [-10.13, -1.99, 18.42], [-8.68, -6.45, 19.22], [-4.16, 1.98, 19.87], [-8.68, -2.56, 20.52], [-7.23, -0.54, 21.32], [-2.89, 1.33, 21.81], [-1.62, 3.27, 22.46], [-2.89, 5.22, 23.11], [-4.34, 0.59, 23.6], [-8.68, -3.87, 24.4], [-7.06, -1.93, 25.05], [-2.89, 0.02, 25.7], [-1.43, 2.07, 26.48], [-2.96, 3.88, 27.04], [-10.33, -0.62, 27.59], [-8.55, -5.03, 28.2], [-4.44, 2.82, 28.67], [-8.83, -1.23, 29.68], [-1.0, 0.67, 30.13], [-3.04, 2.04, 30.79], [-2.21, 4.44, 31.06], [-5.79, 0.68, 7.34], [-7.07, -4.43, 6.56], [-5.49, 3.38, 7.93], [-1.59, -0.76, 8.11], [-8.8, 1.39, 8.76], [-7.14, 3.28, 9.57], [-5.81, -1.18, 10.16], [-10.12, 0.8, 10.96], [-5.79, 2.65, 11.45], [-4.51, 4.6, 12.1], [-8.68, 0.06, 12.75], [-7.23, 1.92, 13.24], [-5.79, -2.54, 14.04], [-4.16, -0.6, 14.69], [-5.79, 1.35, 15.34], [-4.34, 3.37, 16.14], [-2.89, -1.25, 16.63], [-7.41, 0.69, 17.28], [-5.79, -3.85, 17.93], [-4.34, -1.99, 18.42], [-5.79, 0.04, 19.22], [-7.06, -4.51, 19.87], [-5.79, 3.93, 20.52], [-1.45, -0.54, 21.32], [-8.68, 1.33, 21.81], [-4.51, -3.22, 22.46], [-5.79, -1.27, 23.11], [-10.13, 0.59, 23.6], [-5.79, 2.62, 24.4], [-4.16, 4.56, 25.05], [-8.68, 0.02, 25.7], [-7.27, 2.02, 26.51], [-5.8, -2.57, 27.02], [-4.44, -0.67, 27.63], [-6.07, 1.05, 28.39], [-7.19, -3.15, 28.92], [-2.4, -1.3, 29.26], [-7.26, 0.72, 30.46], [-5.43, -3.37, 30.86], [-4.08, -1.21, 31.2], [-1.2, -0.14, 51.03], [-3.41, 1.4, 51.04], [-3.06, 5.02, 50.15], [-1.73, 1.51, 50.15], [-1.99, 3.38, 50.14], [-4.62, 3.97, 50.15], [-2.11, 1.05, 48.36], [-2.97, 5.61, 48.36], [-3.25, 3.28, 47.0], [-2.49, -1.51, 47.0], [-2.24, 1.83, 46.62], [-3.63, 5.2, 46.61], [-5.75, 2.59, 45.74], [-10.4, -1.35, 45.74], [-1.81, 2.59, 44.65], [-3.92, 4.36, 44.65], [-5.32, 3.36, 43.77], [-2.0, 4.31, 43.77], [-4.32, 1.89, 43.4], [-8.92, -1.96, 43.39], [-2.63, 3.86, 42.02], [-5.42, 4.12, 42.02], [-0.83, -0.39, 40.65], [-2.97, 1.29, 40.66], [-2.72, 4.62, 40.28], [-1.22, 1.51, 40.28], [-10.09, -3.25, 39.4], [-4.12, 3.62, 39.4], [-10.99, -1.08, 38.29], [-1.53, 0.69, 38.31], [-9.69, -2.42, 37.33], [-4.42, 2.81, 37.44], [-4.86, 4.68, 37.03], [-2.66, 3.01, 37.03], [-5.04, 2.25, 35.68], [-9.82, -1.76, 35.57], [-1.15, 2.54, 33.67], [-3.47, 4.03, 33.86], [-5.02, 2.79, 33.9], [-10.31, -2.13, 33.67], [-3.92, 1.66, 32.78], [-1.74, 0.07, 33.15], [-6.02, 2.03, 51.03], [-5.34, -2.92, 51.04], [-4.99, 0.69, 50.15], [-6.56, 3.67, 50.15], [-3.92, -0.94, 50.14], [-6.55, -0.36, 50.15], [-6.94, 3.21, 48.36], [-4.9, 1.29, 48.36], [-5.18, -1.04, 47.0], [-7.32, 0.65, 47.0], [-4.17, -2.5, 46.62], [-5.56, 0.87, 46.61], [-7.68, -1.74, 45.74], [-3.65, 0.81, 45.74], [-3.74, -1.73, 44.65], [-5.84, 0.04, 44.65], [-7.25, -0.96, 43.77], [-3.93, -0.01, 43.77], [-6.25, -2.43, 43.4], [-2.17, 0.2, 43.39], [-4.55, -0.46, 42.02], [-7.34, -0.21, 42.02], [-5.65, 1.77, 40.65], [-4.9, -3.03, 40.66], [-4.65, 0.29, 40.28], [-6.04, 3.67, 40.28], [-3.33, -1.09, 39.4], [-6.05, -0.7, 39.4], [-4.23, 1.08, 38.29], [-6.33, 2.84, 38.33], [-2.92, -0.28, 37.35], [-6.36, -1.56, 37.45], [-6.72, 0.38, 37.03], [-4.6, -1.28, 37.1], [-7.01, -1.95, 35.68], [-3.13, 0.41, 35.59], [-3.13, -2.01, 34.24], [-5.41, -0.29, 33.81], [-7.04, -1.24, 33.93], [-3.46, -0.28, 33.8], [-6.0, -2.86, 32.98], [-6.64, 2.27, 33.17], [-7.95, -2.3, 51.03], [-10.16, -0.76, 51.04], [-6.92, -3.63, 50.15], [-8.48, -0.66, 50.15], [-8.74, 1.22, 50.14], [-8.48, -4.68, 50.15], [-8.86, -1.11, 48.36], [-6.83, -3.04, 48.36], [-10.0, 1.12, 47.0], [-9.25, -3.67, 47.0], [-8.99, -0.34, 46.62], [-7.49, -3.45, 46.61], [-0.93, 0.43, 45.74], [-5.57, -3.51, 45.74], [-8.56, 0.43, 44.65], [-7.77, -4.29, 44.65], [-9.18, -5.28, 43.77], [-5.86, -4.34, 43.77], [-11.07, -0.27, 43.4], [-6.99, 2.37, 43.39], [-6.48, -4.79, 42.02], [-9.27, -4.53, 42.02], [-7.58, -2.56, 40.65], [-9.72, -0.87, 40.66], [-6.58, -4.03, 40.28], [-7.97, -0.65, 40.28], [-8.16, 1.07, 39.4], [-7.98, -5.03, 39.4], [-6.18, -3.26, 38.33], [-8.27, -1.45, 38.28], [-7.72, 1.79, 37.51], [-8.29, -5.81, 37.48], [-8.67, -3.91, 37.06], [-9.41, 0.85, 37.03], [-0.42, 0.19, 35.81], [-7.81, 2.79, 35.86], [-8.02, 0.36, 34.24], [-7.35, -4.49, 34.51], [-8.92, -5.6, 34.07], [-8.41, 2.2, 34.2], [-10.59, -0.19, 33.23], [-8.45, -1.85, 32.9]], "largest_force_eV_per_A": 0.043}, "notes_on_the_results": {"warnings": ["r²SCAN all but closes CuInSe₂'s gap, so its edges are less sure."]}, "run_times": ["structure search with the learned potential PET-MAD and D3 (206 atoms): 519 s on 16 vCPUs (AMD EPYC).", "r²SCAN+rVV10 potentials and edges of a bulk crystal in our DFT code, 2 runs (8 to 14 atoms): 8 to 10 s each on 16 vCPUs (AMD EPYC, Intel Xeon).", "HSE06 band edges of a bulk crystal in our DFT code, 2 runs (8 to 14 atoms): 13 to 19 s each on 16 vCPUs (AMD EPYC, Intel Xeon).", "r²SCAN+rVV10 relaxation of a slab in our DFT code, 5 runs (80 to 206 atoms): 55 to 618 s each on 16 vCPUs (AMD EPYC).", "r²SCAN+rVV10 single point of a slab in our DFT code, 5 runs (80 to 206 atoms): 72 to 387 s each on 16 vCPUs (AMD EPYC)."]}